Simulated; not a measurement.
{"series": "Adsorption of the dimethylaminosilanes on β-Si₃N₄(0001) with 6.0 OH and 6.0 NH per nm²", "what_changes": "the number of amino groups", "about": "These values are gathered from the members' own records, and the series may have further members that aren't given here. A pair of members is compared in the methods that have both. The methods disagree on it if two put it in opposite orders, each by more than any stated margin, and it's otherwise too close to tell if one is within that margin. Signs are counted likewise. A percentage is null where the mean size is within the margin. Agreement between methods doesn't show that they're right.", "quantities": [{"quantity": "adsorption energy, in eV", "methods_and_checks": ["Plane-wave PAW DFT, with one adsorbate in a periodic slab's cell. A learned potential proposed the poses, r²SCAN+rVV10 relaxed the best, and the other functionals took its lowest structure, which they relaxed again on metals and left as it was elsewhere, so another form may be lower in them. Each value is for the lowest structure found in which the adsorbate stays whole, counted from the clean slab and the free adsorbate, and is negative for binding. A member that reacted in every start, or in effect in its lowest structure, is missing. Reactions weren't searched for and no barrier was calculated, so a member with no remark on a lower product may be only metastable too. Members can also differ in their cell, as each one's coverage shows, and unlike surfaces in their slab's thickness and in how fully they're ended."], "members": [{"member": "SiH4", "note": "0.7 per nm²; no bond to the surface; counted from a metastable form of the clean slab; its class is unchecked against measurements", "r²SCAN+rVV10": -0.28, "rev-vdW-DF2": -0.23, "RPBE-D3": -0.26, "HSE06-D3": -0.33, "ωB97M-V": -0.32}, {"member": "SiH3(NMe2)", "note": "0.7 per nm²; hydrogen-bonded; counted from a metastable form of the clean slab; its class is unchecked against measurements", "r²SCAN+rVV10": -0.68, "rev-vdW-DF2": -0.68, "RPBE-D3": -0.65, "HSE06-D3": -0.74, "ωB97M-V": -0.67}, {"member": "SiH(NMe2)3", "note": "0.7 per nm²; hydrogen-bonded; counted from a metastable form of the clean slab; its class is unchecked against measurements", "r²SCAN+rVV10": -0.95, "rev-vdW-DF2": -0.86, "RPBE-D3": -0.86, "HSE06-D3": -0.97, "ωB97M-V": -0.94}], "agreement": {"margin": 0.05, "all methods": {"on_each_member's_sign": {"agree": 3, "disagree": 0}, "on_each_pair's_order": {"agree": 3, "disagree": 0}}, "rev-vdW-DF2 against r²SCAN+rVV10": {"on_each_member's_sign": {"agree": 3, "disagree": 0}, "on_each_pair's_order": {"agree": 3, "disagree": 0}, "mean_difference": 0.0467, "mean_absolute_difference_as_percent_of_the_mean_size": 7.3, "mean_absolute_difference_in_changes_between_members_as_percent_of_their_mean_size": 13.4}, "RPBE-D3 against r²SCAN+rVV10": {"on_each_member's_sign": {"agree": 3, "disagree": 0}, "on_each_pair's_order": {"agree": 3, "disagree": 0}, "mean_difference": 0.0467, "mean_absolute_difference_as_percent_of_the_mean_size": 7.3, "mean_absolute_difference_in_changes_between_members_as_percent_of_their_mean_size": 10.4}, "HSE06-D3 against r²SCAN+rVV10": {"on_each_member's_sign": {"agree": 3, "disagree": 0}, "on_each_pair's_order": {"agree": 3, "disagree": 0}, "mean_difference": -0.0433, "mean_absolute_difference_as_percent_of_the_mean_size": 6.8, "mean_absolute_difference_in_changes_between_members_as_percent_of_their_mean_size": 6.0}, "ωB97M-V against r²SCAN+rVV10": {"on_each_member's_sign": {"agree": 3, "disagree": 0}, "on_each_pair's_order": {"agree": 3, "disagree": 0}, "mean_difference": -0.00667, "mean_absolute_difference_as_percent_of_the_mean_size": 3.1, "mean_absolute_difference_in_changes_between_members_as_percent_of_their_mean_size": 7.5}}}]}